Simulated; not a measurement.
{"series": "Wet etching by ClO⁻, as an oxidant, with 3 further water molecules: A bond on an edge of a ten-atom cage cut from silicon and capped with H, as on a (100) face", "what_changes": "the centre's groups", "about": "These values are gathered from the members' own records, and the series may have further members that aren't given here. A pair of members is compared in the methods that have both. The methods disagree on it if two put it in opposite orders, each by more than any stated margin, and it's otherwise too close to tell if one is within that margin. Signs are counted likewise. A percentage is null where the mean size is within the margin. Agreement between methods doesn't show that they're right.", "quantities": [{"quantity": "the free-energy barrier at 25 °C, in kJ/mol, as the largest rise from the separate reactants, their complex or an intermediate", "methods_and_checks": ["Each cluster is a free molecule, whose name gives the bond that breaks after a dash, or as atoms 1 and 2 of its SMILES, and one step's rate isn't a film's etch rate. The functionals' values are def2-TZVPD single points by PySCF 2.15.1, in SMD water unless another continuum is named, on B3LYP-D4's structures, which a learned potential proposed, and with B3LYP-D4's vibrations. Any CCSD(T) is Psi4 1.11's DLPNO, with MP2's correction to the basis limit and ωB97M-V's solvation. The separate reactants are the cluster alone, and the etchant with its waters, each at 1 mol/L but for water, which is pure. Every method's barrier is along the path whose top is the lowest found by ωB97M-V, though it may start from a minimum beside that path, and every method's highest free energy is on that same path, which needn't be the lowest by the other methods. These calculations missed their check against measurements. ωB97M-V's barriers are 13 kJ/mol (17%) off on average for molecules in water, and order 49 of 53 clearly different pairs rightly, but its differences are about as far off as the measured ones are large. Against films' etch rates it's 27 kJ/mol (30%) off for Si, Ge and their compounds, and 44 (54%) too low for metals' oxides. It orders only 24 of 35 clear pairs of films rightly, and wrongly makes nitride faster than silica in dilute HF, and Ge slower than Si in H₂O₂.", "The products' complex is the lowest oxidised form that was found, which may lie further steps beyond the last saddle.", "The search sought only the transfer of the oxidant's O, and not of its Cl, which may be much faster."], "members": [{"member": "SiH₂–Si on an edge of a ten-atom cage cut from silicon and capped with H, as on a (100) face", "note": "Oxidation in several steps.", "ωB97M-V": 61.2, "PBE0-D3(BJ)": 52.8, "r²SCAN-D4": 43.0, "LC-ωPBE-D3(BJ)": 89.6, "ωB97M-V in C-PCM": 58.3}, {"member": "SiH(OH)–Si on an edge of a ten-atom cage cut from silicon and capped with H, as on a (100) face", "note": "Oxidation in several steps.", "ωB97M-V": 37.3, "PBE0-D3(BJ)": 42.1, "r²SCAN-D4": 34.3, "LC-ωPBE-D3(BJ)": 58.3}, {"member": "SiHF–Si on an edge of a ten-atom cage cut from silicon and capped with H, as on a (100) face", "note": "Oxidation in several steps.", "ωB97M-V": 36.7, "PBE0-D3(BJ)": 44.9, "r²SCAN-D4": 39.9, "LC-ωPBE-D3(BJ)": 48.4, "ωB97M-V in C-PCM": 36.6}, {"member": "Si(OH)₂–Si on an edge of a ten-atom cage cut from silicon and capped with H, as on a (100) face", "note": "Oxidation in one step.", "ωB97M-V": 31.9, "PBE0-D3(BJ)": 39.1, "r²SCAN-D4": 27.9, "LC-ωPBE-D3(BJ)": 43.9, "ωB97M-V in C-PCM": 30.1}, {"member": "Si(OH)F–Si on an edge of a ten-atom cage cut from silicon and capped with H, as on a (100) face", "note": "Oxidation in several steps. Its record lists a doubt.", "ωB97M-V": 21.6, "PBE0-D3(BJ)": 34.7, "r²SCAN-D4": 24.6, "LC-ωPBE-D3(BJ)": 38.2, "ωB97M-V in C-PCM": 22.8}, {"member": "SiF₂–Si on an edge of a ten-atom cage cut from silicon and capped with H, as on a (100) face", "note": "Oxidation in one step. Its record lists a doubt.", "ωB97M-V": 32.7, "PBE0-D3(BJ)": 44.5, "r²SCAN-D4": 34.8, "LC-ωPBE-D3(BJ)": 42.8, "ωB97M-V in C-PCM": 38.3}]}, {"quantity": "the path's highest free energy above the separate reactants at 25 °C, in kJ/mol", "methods_and_checks": ["Each cluster is a free molecule, whose name gives the bond that breaks after a dash, or as atoms 1 and 2 of its SMILES, and one step's rate isn't a film's etch rate. The functionals' values are def2-TZVPD single points by PySCF 2.15.1, in SMD water unless another continuum is named, on B3LYP-D4's structures, which a learned potential proposed, and with B3LYP-D4's vibrations. Any CCSD(T) is Psi4 1.11's DLPNO, with MP2's correction to the basis limit and ωB97M-V's solvation. The separate reactants are the cluster alone, and the etchant with its waters, each at 1 mol/L but for water, which is pure. Every method's barrier is along the path whose top is the lowest found by ωB97M-V, though it may start from a minimum beside that path, and every method's highest free energy is on that same path, which needn't be the lowest by the other methods. These calculations missed their check against measurements. ωB97M-V's barriers are 13 kJ/mol (17%) off on average for molecules in water, and order 49 of 53 clearly different pairs rightly, but its differences are about as far off as the measured ones are large. Against films' etch rates it's 27 kJ/mol (30%) off for Si, Ge and their compounds, and 44 (54%) too low for metals' oxides. It orders only 24 of 35 clear pairs of films rightly, and wrongly makes nitride faster than silica in dilute HF, and Ge slower than Si in H₂O₂.", "The products' complex is the lowest oxidised form that was found, which may lie further steps beyond the last saddle.", "The search sought only the transfer of the oxidant's O, and not of its Cl, which may be much faster."], "members": [{"member": "SiH₂–Si on an edge of a ten-atom cage cut from silicon and capped with H, as on a (100) face", "ωB97M-V": 61.2, "PBE0-D3(BJ)": 52.8, "r²SCAN-D4": 43.0, "LC-ωPBE-D3(BJ)": 89.6, "ωB97M-V in C-PCM": 58.3}, {"member": "SiH(OH)–Si on an edge of a ten-atom cage cut from silicon and capped with H, as on a (100) face", "ωB97M-V": 37.3, "PBE0-D3(BJ)": 42.1, "r²SCAN-D4": 34.3, "LC-ωPBE-D3(BJ)": 58.3}, {"member": "SiHF–Si on an edge of a ten-atom cage cut from silicon and capped with H, as on a (100) face", "ωB97M-V": 36.7, "PBE0-D3(BJ)": 44.9, "r²SCAN-D4": 39.9, "LC-ωPBE-D3(BJ)": 46.5, "ωB97M-V in C-PCM": 36.6}, {"member": "Si(OH)₂–Si on an edge of a ten-atom cage cut from silicon and capped with H, as on a (100) face", "ωB97M-V": 31.9, "PBE0-D3(BJ)": 39.1, "r²SCAN-D4": 27.9, "LC-ωPBE-D3(BJ)": 43.9, "ωB97M-V in C-PCM": 30.1}, {"member": "Si(OH)F–Si on an edge of a ten-atom cage cut from silicon and capped with H, as on a (100) face", "ωB97M-V": 21.6, "PBE0-D3(BJ)": 34.7, "r²SCAN-D4": 24.6, "LC-ωPBE-D3(BJ)": 38.2, "ωB97M-V in C-PCM": 22.8}, {"member": "SiF₂–Si on an edge of a ten-atom cage cut from silicon and capped with H, as on a (100) face", "ωB97M-V": 32.7, "PBE0-D3(BJ)": 44.5, "r²SCAN-D4": 34.8, "LC-ωPBE-D3(BJ)": 42.8, "ωB97M-V in C-PCM": 38.3}]}]}